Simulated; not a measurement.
{"material": "I-42d CuInTe₂(110) on C2/c SrAl₄O₇(001)", "family": "junctions of semiconductors and insulators", "design": {"substrate": "SrAl4O7", "film": "CuInTe2", "fit": 1}, "method": "One abrupt interface between two stoichiometric slabs in vacuum, at 0 K, with the film strained to the substrate. Indices are on the axes of each space group's standard setting. Each crystal was relaxed beforehand in r²SCAN+rVV10 in VASP. The learned potential PET-MAD ranked its faces and endings, and with D3 chose the arrangement, and but for magnetic metals and some other magnets set the film's thinning and inner displacements and each slab's far face, which DFT holds as they are. r²SCAN+rVV10 in our DFT code (PAW, 480 eV, dipole correction) relaxed up to 6 Å on each side of the interface, and the same atoms of each slab alone, for up to three pairs of endings. The values are those of the pair with the highest work of separation less the cost of its two cuts, which is the potential's less what the bare slabs gain in DFT. Band edges are those of the unstrained bulk crystals in HSE06, plus any spin–orbit shift from r²SCAN in VASP, lined up by the atoms' potentials in each slab's middle, and followed to the interface along any field there.", "check_against_measurements": {"summary": "The valence offsets were compared with published measurements on 103 pairs, whatever face was measured, and the conduction offsets on 40, many of them derived from measured gaps. They were 0.91 and 0.93 eV off (root mean square). Half of the valence offsets were within 0.38 eV, but 19 missed by over 1 eV, and the worst by 3.9 eV. Sorted afterwards, those with a face that is said to be made neutral by a partly filled plane, or with a warning of a field, did no better than predicting no change, and those with a gap of over 6 eV were about 1.2 eV off. The work and the dipole are unchecked. About a fifth of the library was added after this comparison: most of its magnets, ordered alloys and semimetals, every crystal of over 24 atoms, and those with Pr, Nd or a noble gas.", "properties": {"valence offset": {"bar": "missed, with a mean error in a change of 0.92 eV, against a bar of 0.35 and 1.76 for predicting no change", "least_change_taken_as_resolved": "0.95 eV"}, "conduction offset": {"bar": "missed, with a mean error in a change of 0.70 eV, against a bar of 0.35 and 1.42 for predicting no change", "least_change_taken_as_resolved": "0.95 eV"}}}, "known_limit": "Our DFT code often warns that a k-mesh, which is shifted off Γ, lacks the crystal's symmetry. For 107 bulk crystals with that warning, the HSE06 gaps were within 0.1 eV of VASP's. Its effect on the slabs is untested.", "warnings": ["Nothing tests how far the two crystals would react in time, or whether this interface could be grown. Other faces, endings or oxygen contents can give very different values."], "caution": "Some of these results are doubtful; see the notes after them.", "substrate": {"formula": "SrAl4O7", "space_group": "C2/c", "lattice_lengths_A": [13.008, 9.011, 5.534], "face": "(001)", "cells_in_the_ending": 1, "outer_planes_before_relaxing": "O₂, AlO at 0.7 Å, SrAl₂O at 1.1 Å, AlO at 1.4 Å", "on_the_relaxed_bare_face": "each element's outermost atom lies at a depth of 0.0 Å for O, 0.6 Å for Sr and 0.7 Å for Al", "hse06_gap_eV": 5.59, "r2scan_rvv10_gap_without_spin_orbit_coupling_eV": 4.42, "spin_orbit_coupling_included": true, "bare_ionisation_energy_eV": 7.28, "bare_electron_affinity_eV": 1.68}, "film": {"formula": "CuInTe2", "space_group": "I-42d", "lattice_lengths_A": [6.209, 6.209, 12.407], "face": "(110)", "cells_in_the_ending": 1, "outer_planes_before_relaxing": "CuInTe, Te at 0.3 Å, CuInTe at 2.3 Å, Te at 2.5 Å", "on_the_relaxed_bare_face": "each element's outermost atom lies at a depth of 0.0 Å for Te, 0.8 Å for Cu and 0.8 Å for In", "note": "The lattice lengths are the unstrained crystal's, and the bare levels the strained film's.", "hse06_gap_eV": 0.83, "r2scan_rvv10_gap_without_spin_orbit_coupling_eV": 0.46, "spin_orbit_coupling_included": true, "bare_ionisation_energy_eV": 5.02, "bare_electron_affinity_eV": 4.19}, "fit": "1 cell of CuInTe₂(110) on 1 of SrAl₄O₇(001), with [1-1-1] along [1-10], in 58.6 Å² and 128 atoms; the film is strained by +4.9% and +2.6% in the plane and −2.9% along its normal", "values": {"valence_offset_eV": 2.95, "conduction_offset_eV": -1.81, "work_of_separation_J_per_m2": 0.86, "shortest_distance_across_A": 2.09, "interface_dipole_eV": 0.7, "alignment": "straddling (type I), with the lower conduction edge in CuInTe₂ and the higher valence edge in CuInTe₂"}, "standard_errors": {}, "definitions": {"valence_offset_eV": "The film's valence edge less the substrate's.", "conduction_offset_eV": "The film's conduction edge less the substrate's.", "work_of_separation_J_per_m2": "The energy to part the interface into two relaxed slabs, with the film still strained.", "shortest_distance_across_A": "The shortest distance between an atom of the substrate and one of the film.", "interface_dipole_eV": "How far joining raises the film's levels against the substrate's, from where a common vacuum level puts them."}, "search": ["the learned potential PET-MAD, with D3's dispersion, relaxed 32 placings, and has a work of separation of 0.90 J/m² for this one", "SrAl₄O₇ ends, before relaxing and in one cell of its face, in O₂, AlO at 0.7 Å, SrAl₂O at 1.1 Å, AlO at 1.4 Å", "CuInTe₂ ends, before relaxing and in one cell of its face, in CuInTe, Te at 0.3 Å, CuInTe at 2.3 Å, Te at 2.5 Å"], "other_endings": [], "bonding": "shortest distance across 2.09 Å (In–O, the film's atom first); contacts within 1.17 times their covalent radii and 0.7 Å of both atoms' shortest: In–O 3.4 per nm² at 2.09–2.27 Å, Cu–O 1.7 per nm² at 2.12 Å, Te–Al 3.4 per nm² at 2.63 Å", "structure": {"cell_A": [[7.912, 0.0, 0.0], [2.78, 7.408, 0.0], [0.0, 0.0, 53.76]], "symbols": "O O O Al Al Sr O Al Al O O O O O O Al Al Sr O Al Al O O O O O O Al Al Sr O Al Al O O O O O O Al Al Sr O Al Al O O O O O O Al Al Sr O Al Al O O O O O O Al Al Sr O Al Al O O O O O O Al Al Sr O Al Al O O O Te Cu In Te Te Cu In Te Te Cu In Te Te Cu In Te Te Cu In Te Te Cu In Te Te Cu In Te Te Cu In Te Te Cu In Te Te Cu In Te Te Cu In Te", "substrate_atoms": 84, "positions_from_the_learned_potential_A": [[5.51, 3.32, 6.58], [0.53, 1.31, 6.74], [4.46, 6.04, 7.1], [1.6, 2.3, 7.54], [8.68, 5.45, 8.0], [5.15, 1.32, 7.35], [9.41, 6.73, 7.18], [3.2, 7.11, 7.39], [5.34, 4.66, 7.6], [1.52, 3.93, 7.95], [6.95, 5.38, 8.23], [2.77, 1.57, 8.58], [4.82, 4.06, 9.24], [3.34, 7.3, 9.28], [6.14, 1.51, 9.68], [2.12, 0.54, 9.87], [7.03, 5.62, 10.0], [2.61, 3.8, 10.19], [8.83, 5.98, 9.84], [6.98, 0.09, 10.18], [5.64, 3.02, 10.35], [6.07, 6.9, 10.59], [6.92, 4.13, 10.96], [1.73, 1.63, 11.2], [4.56, 2.73, 11.71], [7.34, 0.22, 11.97], [2.95, 4.88, 12.36], [0.64, 1.4, 12.55], [7.2, 4.34, 12.71], [3.81, 0.55, 12.79], [8.05, 5.86, 12.79], [9.77, 6.11, 12.87], [4.13, 3.82, 13.03], [7.98, 2.88, 13.22], [5.67, 4.54, 13.61], [1.51, 0.62, 13.87], [3.53, 2.87, 14.37], [10.07, 6.36, 14.63], [4.98, 0.61, 15.02], [3.69, 7.08, 15.21], [5.96, 4.78, 15.37], [1.23, 2.94, 15.45], [7.68, 5.04, 15.45], [8.53, 6.56, 15.53], [4.39, 2.09, 15.69], [4.87, 6.02, 15.88], [5.61, 3.27, 16.26], [0.48, 0.76, 16.53], [3.3, 1.86, 17.03], [8.86, 6.75, 17.29], [1.69, 4.01, 17.67], [7.3, 0.53, 17.87], [5.94, 3.46, 18.03], [5.33, 7.09, 18.11], [6.79, 4.98, 18.11], [8.51, 5.24, 18.18], [2.87, 2.94, 18.34], [6.72, 2.01, 18.54], [4.41, 3.67, 18.92], [3.03, 7.17, 19.19], [2.28, 2.0, 19.69], [8.81, 5.49, 19.95], [6.47, 7.12, 20.38], [2.41, 6.25, 20.54], [4.7, 3.92, 20.68], [7.85, 2.07, 20.76], [6.42, 4.18, 20.79], [7.29, 5.69, 20.88], [3.16, 1.23, 20.99], [3.63, 5.18, 21.17], [4.38, 2.4, 21.57], [9.85, 7.36, 21.82], [2.05, 1.04, 22.33], [7.66, 5.81, 22.65], [8.17, 3.0, 23.12], [8.9, 7.02, 23.27], [4.61, 2.58, 23.38], [4.28, 6.21, 23.28], [5.5, 4.05, 23.49], [7.19, 4.34, 23.57], [1.67, 2.17, 23.59], [5.21, 1.01, 23.9], [3.03, 3.21, 23.98], [10.04, 6.17, 24.31], [1.85, 1.27, 47.12], [1.56, 3.73, 46.37], [6.93, 7.25, 46.32], [7.27, 4.68, 47.18], [3.45, 4.79, 45.05], [5.98, 4.07, 45.03], [0.49, 0.22, 44.89], [5.84, 1.41, 44.75], [7.21, 4.99, 42.92], [4.5, 0.22, 42.84], [1.95, 3.9, 42.8], [2.01, 1.04, 42.64], [5.97, 1.04, 40.8], [0.54, 0.2, 40.66], [5.89, 3.91, 40.65], [3.23, 4.98, 40.51], [1.84, 1.28, 38.67], [1.94, 3.9, 38.52], [4.5, 0.2, 38.53], [7.36, 4.75, 38.38], [3.41, 4.75, 36.54], [5.89, 3.9, 36.4], [0.54, 0.2, 36.39], [5.79, 1.28, 36.25], [7.19, 4.98, 34.41], [4.5, 0.2, 34.26], [1.93, 3.91, 34.26], [2.01, 1.04, 34.12], [5.97, 1.04, 32.27], [0.54, 0.2, 32.13], [5.89, 3.91, 32.13], [3.23, 4.98, 31.98], [1.85, 1.28, 30.18], [1.98, 3.89, 29.96], [4.5, 0.22, 29.98], [7.42, 4.76, 29.91], [3.52, 4.7, 28.02], [5.99, 3.85, 27.94], [0.43, 0.12, 28.02], [5.8, 1.29, 27.7], [7.37, 5.05, 26.09], [4.45, 0.2, 25.68], [2.15, 4.52, 25.59], [2.02, 1.09, 25.96]], "relaxed_positions_A": [[5.51, 3.32, 6.58], [0.53, 1.31, 6.74], [4.46, 6.04, 7.1], [1.6, 2.3, 7.54], [8.68, 5.45, 8.0], [5.15, 1.32, 7.35], [9.41, 6.73, 7.18], [3.2, 7.11, 7.39], [5.34, 4.66, 7.6], [1.52, 3.93, 7.95], [6.95, 5.38, 8.23], [2.77, 1.57, 8.58], [4.82, 4.06, 9.24], [3.34, 7.3, 9.28], [6.14, 1.51, 9.68], [2.12, 0.54, 9.87], [7.03, 5.62, 10.0], [2.61, 3.8, 10.19], [8.83, 5.98, 9.84], [6.98, 0.09, 10.18], [5.64, 3.02, 10.35], [6.07, 6.9, 10.59], [6.92, 4.13, 10.96], [1.73, 1.63, 11.2], [4.56, 2.73, 11.71], [7.34, 0.22, 11.97], [2.95, 4.88, 12.36], [0.64, 1.4, 12.55], [7.2, 4.34, 12.71], [3.81, 0.55, 12.79], [8.05, 5.86, 12.79], [9.77, 6.11, 12.87], [4.13, 3.82, 13.03], [7.98, 2.88, 13.22], [5.67, 4.54, 13.61], [1.51, 0.62, 13.87], [3.53, 2.87, 14.37], [10.07, 6.36, 14.63], [4.98, 0.61, 15.02], [3.69, 7.08, 15.21], [5.96, 4.78, 15.37], [1.23, 2.94, 15.45], [7.68, 5.04, 15.45], [8.53, 6.56, 15.53], [4.39, 2.09, 15.69], [4.87, 6.02, 15.88], [5.61, 3.27, 16.26], [0.48, 0.76, 16.53], [3.3, 1.86, 17.03], [8.86, 6.75, 17.29], [1.69, 4.01, 17.67], [7.3, 0.53, 17.87], [5.94, 3.46, 18.03], [5.33, 7.09, 18.11], [6.79, 4.98, 18.11], [8.51, 5.24, 18.18], [2.87, 2.94, 18.34], [6.72, 2.01, 18.54], [4.41, 3.67, 18.92], [3.03, 7.16, 19.19], [2.28, 1.99, 19.68], [8.81, 5.48, 19.95], [6.47, 7.11, 20.37], [2.41, 6.24, 20.54], [4.71, 3.91, 20.69], [7.85, 2.06, 20.77], [6.42, 4.18, 20.79], [7.3, 5.68, 20.88], [3.16, 1.23, 20.99], [3.64, 5.18, 21.17], [4.38, 2.39, 21.57], [9.84, 7.35, 21.81], [2.04, 1.04, 22.33], [7.66, 5.81, 22.65], [8.17, 3.0, 23.11], [8.89, 7.02, 23.27], [4.6, 2.57, 23.38], [4.29, 6.2, 23.3], [5.5, 4.05, 23.47], [7.19, 4.34, 23.56], [1.67, 2.17, 23.59], [5.2, 1.0, 23.9], [3.03, 3.21, 23.97], [10.05, 6.17, 24.3], [1.87, 1.25, 47.12], [1.58, 3.71, 46.38], [6.95, 7.23, 46.33], [7.29, 4.66, 47.18], [3.47, 4.77, 45.06], [6.0, 4.05, 45.04], [0.51, 0.2, 44.9], [5.86, 1.39, 44.75], [7.23, 4.98, 42.93], [4.52, 0.2, 42.84], [1.97, 3.88, 42.8], [2.03, 1.02, 42.65], [5.99, 1.03, 40.81], [0.57, 0.18, 40.67], [5.91, 3.89, 40.66], [3.25, 4.96, 40.52], [1.86, 1.26, 38.68], [1.96, 3.89, 38.53], [4.52, 0.18, 38.54], [7.38, 4.73, 38.39], [3.43, 4.73, 36.55], [5.91, 3.88, 36.4], [0.56, 0.19, 36.4], [5.81, 1.26, 36.25], [7.21, 4.96, 34.42], [4.52, 0.18, 34.26], [1.95, 3.89, 34.27], [2.03, 1.02, 34.12], [5.99, 1.03, 32.28], [0.57, 0.18, 32.14], [5.91, 3.89, 32.13], [3.25, 4.96, 31.99], [1.86, 1.27, 30.17], [1.98, 3.88, 29.98], [4.51, 0.21, 29.99], [7.41, 4.75, 29.9], [3.51, 4.7, 28.02], [5.98, 3.86, 27.94], [0.43, 0.12, 28.03], [5.8, 1.3, 27.7], [7.35, 5.07, 26.09], [4.46, 0.25, 25.73], [2.14, 4.54, 25.59], [2.02, 1.1, 25.97]], "largest_force_eV_per_A": 0.062}, "notes_on_the_results": {"warnings": ["Alone, the slab of SrAl₄O₇ has states deep in its gap, as a face that isn't fully reconstructed does. Its bare levels, the dipole and the work may therefore be far from a real surface's, and so may the line-up where the crystals hardly bond."]}, "run_times": ["structure search with the learned potential PET-MAD and D3 (128 atoms): 368 s on 16 vCPUs (AMD EPYC).", "r²SCAN+rVV10 potentials and edges of a bulk crystal in our DFT code, 2 runs (8 to 24 atoms): 6 to 7 s each on 16 vCPUs (AMD EPYC).", "HSE06 band edges of a bulk crystal in our DFT code, 2 runs (8 to 24 atoms): 14 to 15 s each on 16 vCPUs (AMD EPYC).", "r²SCAN+rVV10 relaxation of a slab in our DFT code, 3 runs (44 to 128 atoms): 42 to 124 s each on 16 vCPUs (AMD EPYC, Intel Xeon).", "r²SCAN+rVV10 single point of a slab in our DFT code, 3 runs (44 to 128 atoms): 46 to 259 s each on 16 vCPUs (AMD EPYC, Intel Xeon)."]}